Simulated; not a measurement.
{"what": "One Ar atom of 15 eV hits a rearranged form of amorphous Si₃N₄ with F and NH, along the normal, as an ion from a plasma would", "aimed_at": "point 1 of an evenly scattered sequence", "series": "Other records change one of the energy, the projectile, the angle, the aim and the surface.", "method": "Born–Oppenheimer dynamics on r²SCAN forces from plane-wave PAW DFT in VASP, at a cutoff of 400 eV, with the PAW files Si_GW, N_GW_new, H_GW, F_GW_new and Ar_GW, the Γ point, Gaussian smearing of 0.08 eV and no dipole correction. Our script moved the atoms by velocity Verlet, with a varying time step. The slab was relaxed in r²SCAN, to forces of 0.02 eV/Å, and starts at rest, with no thermal or zero-point motion. The Ar arrives as a neutral atom with 15 eV far from the surface, and stands for an ion that has been neutralised on its way in. The atoms at the slab's back are on weak springs, with friction and a mass of at least 16 daltons, so that they take up the shock as a deep solid would. Atoms over 6.1 Å to the side of the first contact have a weaker friction, which takes up what would have spread sideways, unless the projectile has touched them or they're off their sites. Spin-polarised states are tried as atoms come loose. They're also tried every 70 steps while a bond is broken. If a trial's state is lower, and the atom or group that gains the moment is loose, that gets the difference back as motion, having been pulled back by too high a state. Otherwise the difference is lost. Whatever comes clear of the slab is taken out of the cell, and its energy is corrected for the rest of its way by calculating it and the slab apart. The run ends 60 fs after the last atom had 1 eV or was on its way out, or at a limit of time or steps. It goes on for up to 510 fs after the hardest collision while a halogen, or a projectile heavier than He, is driven in and most of the energy is potential, since it may then rebound. If a bond has changed, an atom other than H is over 2 Å from its place, or the slab has gained or lost an atom, it's then relaxed with its back held, which is a sudden quench.", "surface": "The slab was cut from a glass that learned NEP potentials quenched from the melt, and that r²SCAN+rVV10 relaxed to zero stress. Its lower part is held, and the cut bonds there are capped with H. The learned PET-MAD-S 1.6 annealed both the glass and the slab's top, and r²SCAN+rVV10 then chose among several forms. This is one patch of 1.2 nm² of one glass, whose sites differ from each other and from other patches'. Its top has tetrahedra that share an edge, which may be unusually reactive. All that, and any count in its name, describes the surface as it was first made. A further search with nothing added, on learned potentials and then in DFT, found a rearranged form, which is the start here. Its energy against the first, in eV a cell, is -0.44 in r²SCAN+rVV10, -0.82 in RPBE and -0.46 in rev-vdW-DF2. Back bonds broken: 2 Si–N. New ones: 2 Si–N. Pairs of tetrahedra that share an edge, which may be unusually reactive: 6, against 5 at first. A real surface needn't have this form. For this impact it was repeated sideways, to 2 times the area. The cell is Si₆₂N₈₂F₁₀H₃₆, over 233 Å², and 8.8 Å thick. Here only 54 atoms count as its back, and the rest are free.", "known_errors": "This is one trajectory, and no yield or mean. The first collision changes smoothly with the aim and the energy, but what leaves and what damage stays can change wholly with a shift of a few tenths of an Å, as a real surface's vibrations would bring. The surface is undamaged, where one under a plasma is soon disordered. The electrons stay in their ground state, so an ion's neutralisation energy and any heating of the electrons are left out. Along the part of its path that lies no more than 1 Å outside the slab, Lindhard and Scharff's formula puts the projectile's loss to them at 0.8 eV (5% of its energy), which is only a rough guide for so slow an atom, and ignores the slab's gap, which should lessen it. The usual cells' sizes and frictions were tested with the learned potential NEP89 and a ZBL repulsion, on 780 impacts of Ar at 25 to 75 eV on 13 surfaces, against cells of about 800 to 1,500 atoms, which for the amorphous ones were wider but no deeper. The projectile's fate was the same in 97%, and the energy that it kept differed by a mean 0.4% of the impact's. Where either cell lost an atom off its top, both lost as many in about 70%. The counts of broken bonds differed by 28% of their mean. This sort of impact hasn't been checked against measurements.", "depths": "Depths count down from the host's top, which is the highest atom of its own elements in the slab at rest, outside any loose molecule, and are negative above that. Bonds are judged by distance.", "first_atoms_near_the_line_of_flight_in_r²SCAN": [{"atom": "H", "depth_Å": -0.65, "off_the_line_by_Å": 1.77, "bonded_to": "1 N", "its_shortest_bond_Å": 1.01, "Bader_charge_e": 0.51}, {"atom": "N", "depth_Å": 0.0, "off_the_line_by_Å": 1.3, "bonded_to": "2 Si and 1 H", "its_shortest_bond_Å": 1.01, "Bader_charge_e": -2.01}, {"atom": "Si", "depth_Å": 1.37, "off_the_line_by_Å": 0.42, "bonded_to": "4 N", "its_shortest_bond_Å": 1.68, "Bader_charge_e": 3.08}, {"atom": "N", "depth_Å": 0.98, "off_the_line_by_Å": 1.44, "bonded_to": "2 Si and 1 H", "its_shortest_bond_Å": 1.02, "Bader_charge_e": -2.07}], "outcome_in_r²SCAN": "The Ar is reflected, and keeps 2.27 eV (15.1% of its energy). Nothing else leaves within 261 fs. No bond is left broken or new.", "the_trajectory_in_r²SCAN": {"fs": 261, "steps": 174, "the_projectile's_greatest_depth_Å": -0.2, "its_closest_approaches_Å": {"F": 2.74, "H": 2.07, "N": 1.99, "Si": 2.08}, "what_came_clear": [{"what": "Ar", "through": "the top", "clear_after_fs": 201, "kinetic_energy_far_away_eV": 2.27, "degrees_from_the_normal": 36, "turned_by_degrees": 144, "cost_of_the_rest_of_its_way_when_taken_out_eV": 0.01}], "greatest_kinetic_energy_of_one_of_the_slab's_atoms_eV": {"Si": {"in_the_trajectory": 0.61, "from_a_head-on_collision_of_two_free_atoms": 14.54}, "N": {"in_the_trajectory": 2.72, "from_a_head-on_collision_of_two_free_atoms": 11.53}, "F": {"in_the_trajectory": 0.59, "from_a_head-on_collision_of_two_free_atoms": 13.11}, "H": {"in_the_trajectory": 0.39, "from_a_head-on_collision_of_two_free_atoms": 1.44}}, "where_the_energy_is_at_the_end_eV": {"the_motion_of_all_that_left": 2.27, "the_motion_of_all_that_stayed": 4.69, "potential_energy": 3.6, "taken_up_by_friction": 4.59, "lost_by_the_total's_error": -0.15}, "some_steps": {"columns": ["fs", "the projectile's depth, Å", "its kinetic energy, eV", "its nearest atom, Å", "the slab's kinetic energy, eV", "the potential energy, eV"], "rows": [[1.3, -3.14, 15.0, "H 3.05", 0.0, -0.01], [8.8, -2.5, 14.85, "H 2.56", 0.0, 0.15], [16.3, -1.87, 13.84, "H 2.21", 0.05, 1.09], [25.3, -1.19, 10.0, "N 1.99", 0.95, 4.03], [35.8, -0.59, 5.11, "N 2.08", 3.28, 6.58], [40.3, -0.42, 3.26, "N 2.03", 3.82, 7.9], [55.3, -0.2, 1.54, "Si 2.28", 5.43, 8.02], [76.3, -0.28, 1.9, "H 2.25", 5.76, 7.3], [118.3, -0.87, 1.91, "H 2.24", 5.22, 7.18], [137.8, -1.32, 2.1, "H 2.17", 4.66, 7.11], [157.3, -1.83, 2.25, "H 2.60", 4.39, 6.66], [196.3, -2.87, 2.28, "F 3.55", 4.31, 5.69], [236.8, null, null, null, 4.58, 4.32]]}}, "the_hardest_collision": {"about": "The step with the greatest force on the projectile, before anything had left. Its potential energy counts from the slab at rest and the projectile far away, and is a single point in each method on r²SCAN's structures.", "fs": 40.3, "depth_Å": -0.42, "nearest_atom": "N", "distance_Å": 2.03, "r²SCAN_force_eV_per_Å": 11.9, "the_projectile's_kinetic_energy_eV": 3.26, "potential_energy_eV": {"r²SCAN": 7.89, "r²SCAN+rVV10": 7.72, "PBEsol": 7.33, "RPBE": 8.38}, "the_methods'_spread": "1.05 eV, which is 7% of the impact's energy"}, "starting_structure": {"about": "36 atoms at and beneath the first contact, relaxed in r²SCAN. All places are in Cartesian Å, with x and y from the aim, and z from the host's top. The line of flight crosses x = y = 0 at z = 2.67.", "cell": [[-10.136, 10.854, 0.0], [-11.321, -10.854, 0.0], [0.0, 0.0, 22.8]], "r²SCAN_gap_on_these_k-points_eV": 4.48, "atoms": ["H 1.49 -0.95 0.65", "F 1.66 3.99 0.63", "N 1.28 -0.20 0.00", "F 1.65 -3.77 -0.33", "F -3.66 -1.54 -0.37", "H -2.06 2.84 -0.58", "N 3.06 2.09 -0.68", "H -1.74 0.68 -0.75", "Si 2.14 3.57 -0.82", "Si -4.23 2.18 -0.97", "N -1.41 -0.26 -0.98", "H -1.80 -3.53 -0.99", "Si 2.36 0.56 -1.05", "N -2.57 2.37 -1.32", "Si 0.22 -0.36 -1.37", "Si -2.55 -1.38 -1.52", "N -1.79 -2.87 -1.76", "Si 1.78 -4.44 -1.78", "N 0.68 3.47 -1.82", "Si 4.31 1.95 -1.86", "N 3.39 -0.63 -1.93", "N 1.11 0.87 -2.20", "N 0.69 -1.73 -2.31", "N 0.16 -4.61 -2.41", "Si -0.39 -2.98 -2.75", "N 2.69 -3.32 -2.77", "Si -2.07 2.64 -2.95", "Si 2.30 -1.60 -2.96", "N -3.25 -0.99 -3.03", "Si 0.71 2.27 -3.12", "N 3.44 1.85 -3.31", "N -0.81 1.72 -3.71", "Si -3.72 0.37 -4.04", "N -0.60 -2.65 -4.40", "N 2.69 -0.82 -4.55", "Si -1.13 1.01 -5.31"]}, "run_times": ["r²SCAN relaxation in VASP, 2 runs (190 atoms): 3,212 to 3,741 s each on 32 vCPUs (AMD EPYC, Intel Xeon).", "single points of a free atom or molecule in VASP, in several spin states (r²SCAN) (1 atoms): 32 s on 16 vCPUs (AMD EPYC).", "a leg of a r²SCAN trajectory in VASP, 2 runs (191 atoms): 1,946 to 7,258 s each on 32 vCPUs (AMD EPYC, Intel Xeon).", "single points in VASP (r²SCAN, r²SCAN+rVV10, PBEsol, RPBE), 2 runs (190 to 191 atoms): 456 to 458 s each on 32 vCPUs (AMD EPYC, Intel Xeon).", "single points of a free atom or molecule in VASP, in several spin states (r²SCAN, r²SCAN+rVV10, PBEsol, RPBE) (1 atoms): 54 s on 16 vCPUs (AMD EPYC).", "r²SCAN single point in VASP, with Bader's charges by critic2 (190 atoms): 361 s on 32 vCPUs (AMD EPYC)."]}